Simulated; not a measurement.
{"material": "F-43m CdTe(110) on F-43m AlP(110)", "family": "junctions of semiconductors and insulators", "design": {"substrate": "AlP", "film": "CdTe", "fit": 1}, "method": "One abrupt interface between two stoichiometric slabs in vacuum, at 0 K, with the film strained to the substrate. Indices are on the axes of each space group's standard setting. Each crystal was relaxed beforehand in r²SCAN+rVV10 in VASP. The learned potential PET-MAD ranked its faces and endings, and with D3 chose the arrangement, and but for magnetic metals and some other magnets set the film's thinning and inner displacements and each slab's far face, which DFT holds as they are. r²SCAN+rVV10 in our DFT code (PAW, 480 eV, dipole correction) relaxed up to 6 Å on each side of the interface, and the same atoms of each slab alone, for up to three pairs of endings. The values are those of the pair with the highest work of separation less the cost of its two cuts, which is the potential's less what the bare slabs gain in DFT. Band edges are those of the unstrained bulk crystals in HSE06, plus any spin–orbit shift from r²SCAN in VASP, lined up by the atoms' potentials in each slab's middle, and followed to the interface along any field there.", "check_against_measurements": {"summary": "The valence offsets were compared with published measurements on 103 pairs, whatever face was measured, and the conduction offsets on 40, many of them derived from measured gaps. They were 0.91 and 0.93 eV off (root mean square). Half of the valence offsets were within 0.38 eV, but 19 missed by over 1 eV, and the worst by 3.9 eV. Sorted afterwards, those with a face that is said to be made neutral by a partly filled plane, or with a warning of a field, did no better than predicting no change, and those with a gap of over 6 eV were about 1.2 eV off. The work and the dipole are unchecked. About a fifth of the library was added after this comparison: most of its magnets, ordered alloys and semimetals, every crystal of over 24 atoms, and those with Pr, Nd or a noble gas.", "properties": {"valence offset": {"bar": "missed, with a mean error in a change of 0.92 eV, against a bar of 0.35 and 1.76 for predicting no change", "least_change_taken_as_resolved": "0.95 eV"}, "conduction offset": {"bar": "missed, with a mean error in a change of 0.70 eV, against a bar of 0.35 and 1.42 for predicting no change", "least_change_taken_as_resolved": "0.95 eV"}}}, "known_limit": "Our DFT code often warns that a k-mesh, which is shifted off Γ, lacks the crystal's symmetry. For 107 bulk crystals with that warning, the HSE06 gaps were within 0.1 eV of VASP's. Its effect on the slabs is untested.", "warnings": ["Nothing tests how far the two crystals would react in time, or whether this interface could be grown. Other faces, endings or oxygen contents can give very different values."], "caution": "Some of these results are doubtful; see the notes after them.", "substrate": {"formula": "AlP", "space_group": "F-43m", "lattice_lengths_A": [5.464, 5.464, 5.464], "face": "(110)", "cells_in_the_ending": 1, "outer_planes_before_relaxing": "AlP, AlP at 1.9 Å", "on_the_relaxed_bare_face": "each element's outermost atom lies at a depth of 0.0 Å for P and 0.6 Å for Al", "hse06_gap_eV": 2.27, "r2scan_rvv10_gap_without_spin_orbit_coupling_eV": 1.86, "spin_orbit_coupling_included": false, "bare_ionisation_energy_eV": 6.29, "bare_electron_affinity_eV": 4.03}, "film": {"formula": "CdTe", "space_group": "F-43m", "lattice_lengths_A": [6.527, 6.527, 6.527], "face": "(110)", "cells_in_the_ending": 1, "outer_planes_before_relaxing": "CdTe, CdTe at 2.3 Å", "on_the_relaxed_bare_face": "each element's outermost atom lies at a depth of 0.0 Å for Te and 0.8 Å for Cd", "note": "The lattice lengths are the unstrained crystal's, and the bare levels the strained film's.", "hse06_gap_eV": 1.29, "r2scan_rvv10_gap_without_spin_orbit_coupling_eV": 1.17, "spin_orbit_coupling_included": true, "bare_ionisation_energy_eV": 5.48, "bare_electron_affinity_eV": 4.19}, "fit": "2 cells of CdTe(110) on 3 of AlP(110), with [001] along [1-1-2], in 63.3 Å² and 100 atoms; the film is strained by +2.5% and +2.5% in the plane and −2.1% along its normal", "values": {"valence_offset_eV": 0.3, "conduction_offset_eV": -0.67, "work_of_separation_J_per_m2": 0.58, "shortest_distance_across_A": 2.48, "interface_dipole_eV": -0.5, "alignment": "straddling (type I), with the lower conduction edge in CdTe and the higher valence edge in CdTe"}, "standard_errors": {}, "definitions": {"valence_offset_eV": "The film's valence edge less the substrate's.", "conduction_offset_eV": "The film's conduction edge less the substrate's.", "work_of_separation_J_per_m2": "The energy to part the interface into two relaxed slabs, with the film still strained.", "shortest_distance_across_A": "The shortest distance between an atom of the substrate and one of the film.", "interface_dipole_eV": "How far joining raises the film's levels against the substrate's, from where a common vacuum level puts them."}, "search": ["the learned potential PET-MAD, with D3's dispersion, relaxed 32 placings, and has a work of separation of 0.56 J/m² for this one", "AlP ends, before relaxing and in one cell of its face, in AlP, AlP at 1.9 Å", "CdTe ends, before relaxing and in one cell of its face, in CdTe, CdTe at 2.3 Å"], "other_endings": [], "bonding": "shortest distance across 2.48 Å (Cd–P, the film's atom first); contacts within 1.17 times their covalent radii and 0.7 Å of both atoms' shortest: Cd–P 3.2 per nm² at 2.48–2.77 Å, Te–P 1.6 per nm² at 2.57 Å, Cd–Al 1.6 per nm² at 2.60 Å, Te–Al 3.2 per nm² at 2.64–3.01 Å", "structure": {"cell_A": [[3.863, 5.464, 0.0], [-7.727, 5.464, 0.0], [0.0, 0.0, 53.76]], "symbols": "Al P Al P Al P Al P Al P Al P Al P Al P Al P Al P Al P Al P Al P Al P Al P Al P Al P Al P Al P Al P Al P Al P Al P Al P Al P Al P Al P Al P Al P Al P Cd Te Cd Te Cd Te Cd Te Cd Te Cd Te Cd Te Cd Te Cd Te Cd Te Cd Te Cd Te Cd Te Cd Te Cd Te Cd Te Cd Te Cd Te Cd Te Cd Te", "substrate_atoms": 60, "positions_from_the_learned_potential_A": [[-1.94, 7.79, 7.46], [-3.87, 6.69, 6.85], [-3.86, 5.47, 8.87], [-1.93, 9.56, 8.97], [-1.93, 8.18, 10.9], [-3.86, 6.81, 10.87], [-3.86, 5.46, 12.81], [-5.8, 4.1, 12.81], [-1.93, 8.2, 14.74], [-3.86, 6.83, 14.74], [-3.86, 5.46, 16.68], [-5.8, 4.1, 16.68], [-1.93, 8.2, 18.61], [-3.86, 6.83, 18.61], [-3.89, 5.47, 20.57], [-1.95, 9.55, 20.55], [-1.99, 8.23, 22.53], [-3.86, 6.75, 22.59], [-3.98, 5.24, 24.49], [-2.07, 9.44, 24.57], [-5.8, 7.79, 7.46], [-0.0, 1.22, 6.85], [-0.0, 0.0, 8.87], [1.93, 4.1, 8.97], [-5.79, 8.18, 10.9], [0.0, 1.34, 10.87], [0.0, 0.0, 12.81], [1.93, 4.1, 12.81], [1.93, 2.73, 14.74], [0.0, 1.37, 14.74], [0.0, 0.0, 16.68], [1.93, 4.1, 16.68], [1.93, 2.73, 18.61], [-0.0, 1.37, 18.61], [-3.85, 10.91, 20.5], [1.95, 4.09, 20.54], [-5.75, 8.22, 22.49], [0.05, 1.39, 22.4], [-0.04, 0.04, 24.3], [1.87, 4.27, 24.3], [-1.94, 2.33, 7.46], [-0.0, 6.69, 6.85], [-0.0, 5.47, 8.87], [-1.93, 4.1, 8.97], [-1.93, 2.72, 10.9], [0.0, 6.81, 10.87], [-0.0, 5.46, 12.81], [-1.93, 4.1, 12.81], [-1.93, 2.73, 14.74], [0.0, 6.83, 14.74], [-0.0, 5.46, 16.68], [-1.93, 4.1, 16.68], [-1.93, 2.73, 18.61], [0.0, 6.83, 18.61], [0.0, 5.46, 20.52], [-1.94, 4.12, 20.52], [-1.92, 2.68, 22.38], [-0.05, 6.88, 22.39], [-0.06, 5.62, 24.37], [-1.85, 3.99, 24.35], [-1.97, 1.85, 46.14], [3.09, 4.91, 46.91], [2.19, 3.64, 44.57], [-0.68, 3.68, 44.48], [-1.7, 2.25, 42.25], [3.16, 5.02, 42.25], [2.16, 3.61, 39.99], [-0.71, 3.66, 39.99], [-1.7, 2.25, 37.73], [3.16, 5.02, 37.73], [2.16, 3.61, 35.47], [-0.71, 3.66, 35.47], [-1.7, 2.25, 33.21], [3.16, 5.02, 33.21], [2.16, 3.61, 30.95], [-0.71, 3.66, 30.95], [-1.74, 2.05, 28.89], [3.15, 4.87, 28.57], [1.98, 3.12, 26.49], [-0.94, 2.24, 26.03], [-5.84, 4.58, 46.14], [-0.77, 7.65, 46.91], [-1.68, 6.37, 44.57], [-4.54, 6.42, 44.48], [-5.56, 4.98, 42.25], [-0.71, 7.76, 42.25], [-1.7, 6.34, 39.99], [-4.57, 6.39, 39.99], [-5.56, 4.98, 37.73], [-0.71, 7.76, 37.73], [-1.7, 6.34, 35.47], [-4.57, 6.39, 35.47], [-5.56, 4.98, 33.21], [-0.71, 7.76, 33.21], [-1.7, 6.34, 30.95], [-4.57, 6.39, 30.95], [-5.55, 4.98, 28.71], [-0.64, 7.84, 28.82], [-1.12, 7.29, 26.08], [-3.98, 6.45, 26.82]], "relaxed_positions_A": [[-1.94, 7.79, 7.46], [-3.87, 6.69, 6.85], [-3.86, 5.47, 8.87], [-1.93, 9.56, 8.97], [-1.93, 8.18, 10.9], [-3.86, 6.81, 10.87], [-3.86, 5.46, 12.81], [-5.8, 4.1, 12.81], [-1.93, 8.2, 14.74], [-3.86, 6.83, 14.74], [-3.86, 5.46, 16.68], [-5.8, 4.1, 16.68], [-1.93, 8.2, 18.61], [-3.86, 6.83, 18.61], [-3.88, 5.47, 20.57], [-1.94, 9.54, 20.56], [-1.98, 8.23, 22.55], [-3.85, 6.75, 22.6], [-3.96, 5.25, 24.5], [-2.05, 9.45, 24.6], [-5.8, 7.79, 7.46], [-0.0, 1.22, 6.85], [-0.0, 0.0, 8.87], [1.93, 4.1, 8.97], [-5.79, 8.18, 10.9], [0.0, 1.34, 10.87], [0.0, 0.0, 12.81], [1.93, 4.1, 12.81], [1.93, 2.73, 14.74], [0.0, 1.37, 14.74], [0.0, 0.0, 16.68], [1.93, 4.1, 16.68], [1.93, 2.73, 18.61], [0.0, 1.37, 18.61], [-3.85, 10.91, 20.51], [1.95, 4.09, 20.55], [-5.74, 8.22, 22.51], [0.06, 1.4, 22.41], [-0.01, 0.02, 24.29], [1.89, 4.28, 24.32], [-1.94, 2.33, 7.46], [-0.0, 6.69, 6.85], [-0.0, 5.47, 8.87], [-1.93, 4.1, 8.97], [-1.93, 2.72, 10.9], [0.0, 6.81, 10.87], [0.0, 5.46, 12.81], [-1.93, 4.1, 12.81], [-1.93, 2.73, 14.74], [0.0, 6.83, 14.74], [0.0, 5.46, 16.68], [-1.93, 4.1, 16.68], [-1.93, 2.73, 18.61], [0.0, 6.83, 18.61], [0.0, 5.46, 20.53], [-1.94, 4.11, 20.53], [-1.93, 2.67, 22.39], [-0.04, 6.87, 22.4], [-0.06, 5.62, 24.4], [-1.84, 3.99, 24.36], [-1.97, 1.85, 46.15], [3.09, 4.92, 46.92], [2.18, 3.64, 44.58], [-0.68, 3.69, 44.49], [-1.7, 2.25, 42.25], [3.16, 5.03, 42.25], [2.16, 3.62, 40.0], [-0.71, 3.66, 40.0], [-1.7, 2.25, 37.74], [3.16, 5.03, 37.74], [2.16, 3.62, 35.48], [-0.71, 3.66, 35.48], [-1.7, 2.25, 33.22], [3.16, 5.03, 33.22], [2.16, 3.62, 30.96], [-0.71, 3.66, 30.96], [-1.76, 2.06, 28.89], [3.13, 4.88, 28.6], [1.96, 3.11, 26.5], [-0.95, 2.28, 26.05], [-5.84, 4.58, 46.15], [-0.77, 7.65, 46.92], [-1.68, 6.37, 44.58], [-4.55, 6.42, 44.49], [-5.57, 4.98, 42.25], [-0.71, 7.76, 42.25], [-1.7, 6.35, 40.0], [-4.57, 6.39, 40.0], [-5.57, 4.98, 37.74], [-0.71, 7.76, 37.74], [-1.7, 6.35, 35.48], [-4.57, 6.39, 35.48], [-5.57, 4.98, 33.22], [-0.71, 7.76, 33.22], [-1.7, 6.35, 30.96], [-4.57, 6.39, 30.96], [-5.59, 4.99, 28.7], [-0.65, 7.86, 28.84], [-1.1, 7.31, 26.09], [-3.98, 6.46, 26.85]], "largest_force_eV_per_A": 0.025}, "notes_on_the_results": {"warnings": ["The joined cell has rearranged, moving an atom of Te in CdTe by 1.5 Å, and another search could end elsewhere."]}, "run_times": ["structure search with the learned potential PET-MAD and D3 (100 atoms): 295 s on 16 vCPUs (AMD EPYC).", "r²SCAN+rVV10 potentials and edges of a bulk crystal in our DFT code, 2 runs (2 atoms): 4 to 12 s each on 16 vCPUs (AMD EPYC).", "HSE06 band edges of a bulk crystal in our DFT code, 2 runs (2 atoms): 4 to 9 s each on 16 vCPUs (AMD EPYC).", "r²SCAN+rVV10 relaxation of a slab in our DFT code, 3 runs (40 to 100 atoms): 29 to 149 s each on 16 vCPUs (AMD EPYC).", "r²SCAN+rVV10 single point of a slab in our DFT code, 3 runs (40 to 100 atoms): 18 to 193 s each on 16 vCPUs (AMD EPYC, Intel Xeon)."]}